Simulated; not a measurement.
{"material": "P4₂/mnm IrO₂(100) on Ia-3 Gd₂O₃(110)", "family": "metals on semiconductors and insulators", "design": {"substrate": "Gd2O3", "film": "IrO2", "fit": 1}, "method": "One abrupt interface between two stoichiometric slabs in vacuum, at 0 K, with the film strained to the substrate. Indices are on the axes of each space group's standard setting. Each crystal was relaxed beforehand in r²SCAN+rVV10 in VASP. The learned potential PET-MAD ranked its faces and endings, and with D3 chose the arrangement, and but for magnetic metals and some other magnets set the film's thinning and inner displacements and each slab's far face, which DFT holds as they are. r²SCAN+rVV10 in our DFT code (PAW, 480 eV, dipole correction) relaxed up to 6 Å on each side of the interface, and the same atoms of each slab alone, for up to three pairs of endings. The values are those of the pair with the highest work of separation less the cost of its two cuts, which is the potential's less what the bare slabs gain in DFT. Band edges are those of the unstrained bulk crystals in HSE06, plus any spin–orbit shift from r²SCAN in VASP, lined up by the atoms' potentials in each slab's middle, and followed to the interface along any field there.", "check_against_measurements": {"summary": "The barriers were compared with published measurements on 249 pairs, whatever face was measured and with a pair's two barriers related by its measured gap, and were 0.45 eV off for electrons and 0.53 for holes (root mean square), with the largest misses on wide gaps. Their differences between two substrates under one metal beat predicting none, though for electrons only narrowly without the gaps of over 5 eV, but those between two metals on one substrate didn't: they were 0.44 eV off against 0.38, though 70% of those measured at 0.2 eV or more had the right sign. The works were compared with those of 62 pairs, mostly from liquid drops on ceramics or glass and then raised by 28% (the median by which the solid metals' calculated surface energies exceed their liquids' measured surface tensions), and were 0.76 J/m² too high on average, most of all on nitrides, SiC and diamond, and their differences were worse than predicting none (1.04 against 0.54 J/m²). The dipole is unchecked. Where two metals' barriers were calculated to differ by 0.65 eV or more, the measured difference was typically a third of that, so a ranking of metals is the calculation's, and may not hold in real contacts. The 25 electron barriers that were calculated at 0.6 eV or less, with 1.5 eV or more for holes, were 0.5 eV too low on average. About a fifth of the library was added after this comparison: most of its magnets, ordered alloys and semimetals, every crystal of over 24 atoms, and those with Pr, Nd or a noble gas. Eleven electron barriers with those metals, seven of them Cr's, were then 0.77 eV off, or 0.43 without Cr on BN, which was 2.2 eV too low. Three more were stopped unfinished.", "properties": {"electron barrier": {"bar": "missed, with an error in a change of substrate of 0.63 eV, against a bar of 0.40 and 1.31 for predicting no change", "least_change_taken_as_resolved": "0.65 eV"}, "hole barrier": {"bar": "missed, with an error in a change of substrate of 0.80 eV, against a bar of 0.40 and 1.71 for predicting no change", "least_change_taken_as_resolved": "0.8 eV"}}, "failed": {"a barrier's change between two metals on one substrate": "an error of 0.44 eV, against a bar of 0.40 and 0.38 for predicting no change", "work of separation": "an error in a change of 1.04 J/m², against a bar of 0.45 and 0.54 for predicting no change"}}, "known_limit": "Against measurements of liquid metals on crystals with a gap, this method's works of separation did worse than predicting no change. They are those of ideal, clean faces, and can be many times the measured ones, above all on diamond, SiC and nitrides. Where our DFT code holds a lanthanide's 4f shell in the core, it uses pslibrary's PAW files with an added f projector. That projector was set by agreement with VASP, so a repeat in VASP isn't wholly independent.", "warnings": ["The 4f electrons of Gd are held in the core, as for a trivalent atom, by pslibrary's PAW files with an added f projector that was set by agreement with VASP.", "Only those faces of Gd₂O₃ that have small cells were tried, so it may have one of lower energy.", "Nothing tests how far the two crystals would react in time, or whether this interface could be grown. Other faces, endings or oxygen contents can give very different values."], "caution": "Some of these results are doubtful; see the notes after them.", "substrate": {"formula": "Gd2O3", "space_group": "Ia-3", "lattice_lengths_A": [10.717, 10.717, 10.717], "face": "(110)", "cells_in_the_ending": 1, "outer_planes_before_relaxing": "Gd₃O₃, GdO₃ at 0.4 Å, GdO₃ at 1.9 Å, Gd₃O₂ at 2.2 Å", "on_the_relaxed_bare_face": "each element's outermost atom lies at a depth of 0.0 Å for O and 0.0 Å for Gd", "hse06_gap_eV": 5.39, "r2scan_rvv10_gap_without_spin_orbit_coupling_eV": 4.34, "spin_orbit_coupling_included": true, "bare_ionisation_energy_eV": 5.69, "bare_electron_affinity_eV": 0.29}, "film": {"formula": "IrO2", "space_group": "P4_2/mnm", "lattice_lengths_A": [4.47, 4.47, 3.159], "face": "(100)", "cells_in_the_ending": 1, "outer_planes_before_relaxing": "O, Ir at 0.9 Å, O at 1.7 Å, O at 2.2 Å", "on_the_relaxed_bare_face": "each element's outermost atom lies at a depth of 0.0 Å for O and 0.9 Å for Ir", "note": "The lattice lengths are the unstrained crystal's, and the bare levels the strained film's.", "bare_work_function_eV": 6.09}, "fit": "6 cells of IrO₂(100) on 1 of Gd₂O₃(110), with [02-1] along [1-1-1], in 81.2 Å² and 208 atoms; the film is strained by −2.1% and −2.1% in the plane and +2.8% along its normal", "values": {"electron_barrier_eV": 3.24, "hole_barrier_eV": 2.15, "work_of_separation_J_per_m2": 1.82, "shortest_distance_across_A": 1.98, "interface_dipole_eV": 2.56}, "standard_errors": {"work_of_separation_J_per_m2": 0.08, "electron_barrier_eV": 0.25, "hole_barrier_eV": 0.25, "interface_dipole_eV": 0.15, "shortest_distance_across_A": 0.02}, "definitions": {"electron_barrier_eV": "The substrate's conduction edge less the Fermi level.", "hole_barrier_eV": "The Fermi level less the substrate's valence edge.", "work_of_separation_J_per_m2": "The energy to part the interface into two relaxed slabs, with the film still strained.", "shortest_distance_across_A": "The shortest distance between an atom of the substrate and one of the film.", "interface_dipole_eV": "How far joining raises the film's levels against the substrate's, from where a common vacuum level puts them.", "standard_errors": "Rough allowances for tied endings, a field in a slab, charge in r²SCAN's bands or a semimetal's gap on the k-mesh. They aren't statistical, and leave out the method's own error."}, "search": ["the learned potential PET-MAD, with D3's dispersion, relaxed 64 placings of 2 pairs of endings, and has a work of separation of 1.48 J/m² for this one", "Gd₂O₃ ends, before relaxing and in one cell of its face, in Gd₃O₃, GdO₃ at 0.4 Å, GdO₃ at 1.9 Å, Gd₃O₂ at 2.2 Å", "IrO₂ ends, before relaxing and in one cell of its face, in O, Ir at 0.9 Å, O at 1.7 Å, O at 2.2 Å", "the potential has no spin, and was given Y in place of Gd"], "other_endings": ["in the same DFT with Gd₂O₃ ending in GdO₃, Gd₃O₂ at 0.4 Å, O at 0.6 Å, Gd₃O₃ at 2.1 Å, which ranks 0.17 J/m² behind: electron barrier 2.73 eV, hole barrier 2.66 eV, dipole +2.85 eV and work of separation 1.65 J/m², with a bare ionisation energy of 5.90 eV for Gd₂O₃ and Ir–O nearest across (its joined cell's furthest atom, of O, moved 1.35 Å; less sure, for a rearranged joined cell)", "another pair of endings ties with the first, in this ranking or in the potential's alone, so its values could have come first"], "bonding": "shortest distance across 1.98 Å (Ir–O, the film's atom first); contacts within 1.17 times their covalent radii and 0.7 Å of both atoms' shortest: Ir–O 4.9 per nm² at 1.98–2.17 Å, O–Gd 9.9 per nm² at 2.15–2.93 Å", "structure": {"cell_A": [[9.281, 0.0, 0.0], [-3.094, 8.75, 0.0], [0.0, 0.0, 46.08]], "symbols": "O Gd O O Gd Gd O O Gd O Gd O O O Gd Gd O O O Gd O Gd O O Gd Gd O O Gd O Gd O O O Gd Gd O O O Gd O Gd O O Gd Gd O O Gd O Gd O O O Gd Gd O O O Gd O Gd O O Gd Gd O O Gd O Gd O O O Gd Gd O O O Gd O Gd O O Gd Gd O O Gd O Gd O O O Gd Gd O O O Gd O Ir O O Ir O O Ir O O Ir O O Ir O O Ir O O Ir O O Ir O O Ir O O Ir O O Ir O O Ir O O Ir O O Ir O O Ir O O Ir O O Ir O O Ir O O Ir O O Ir O O Ir O O Ir O O Ir O O Ir O O Ir O O Ir O O Ir O O Ir O O Ir O O Ir O O Ir O O Ir O O Ir O O Ir O O Ir O O Ir O", "substrate_atoms": 100, "positions_from_the_learned_potential_A": [[0.88, 4.3, 7.12], [4.34, 0.21, 7.32], [3.85, 2.33, 7.18], [6.72, 5.98, 7.35], [1.56, 2.26, 7.49], [4.66, 6.6, 7.51], [2.48, 7.08, 7.4], [-0.64, 2.02, 7.69], [-1.24, 4.23, 7.65], [2.29, 0.02, 7.72], [1.75, 5.41, 8.81], [5.31, 7.93, 9.03], [5.32, 0.85, 9.1], [4.09, 5.29, 9.09], [4.47, 3.04, 9.19], [-1.75, 7.35, 9.1], [6.68, 3.42, 9.32], [2.13, 3.16, 9.39], [-0.47, 5.47, 9.34], [7.56, 1.28, 9.42], [-0.74, 8.64, 10.74], [4.43, 6.73, 10.86], [2.1, 6.54, 10.82], [-0.47, 2.34, 10.99], [-1.54, 4.38, 11.08], [4.63, 0.0, 11.09], [6.66, 6.42, 11.14], [4.1, 2.22, 11.31], [1.75, 2.04, 11.3], [6.93, 0.08, 11.39], [-1.35, 7.52, 12.68], [6.68, 3.27, 12.75], [4.1, 5.64, 12.76], [-0.49, 5.32, 12.84], [1.74, 5.74, 12.91], [7.93, 1.37, 12.91], [2.08, 3.5, 12.98], [0.86, 7.94, 13.07], [0.86, 0.82, 13.08], [4.45, 3.42, 13.15], [3.95, 8.74, 14.49], [7.54, 4.51, 14.57], [-2.35, 6.8, 14.58], [3.83, 1.87, 14.71], [4.64, 6.56, 14.81], [1.55, 2.19, 14.81], [-0.74, 2.5, 14.9], [2.35, 6.32, 15.03], [1.74, 8.61, 15.05], [5.33, 4.38, 15.13], [7.93, 0.96, 16.46], [2.24, 3.55, 16.54], [-0.86, 5.19, 16.55], [1.01, 0.88, 16.63], [-1.74, 7.38, 16.7], [4.45, 3.01, 16.7], [0.49, 7.81, 16.77], [5.18, 7.49, 16.86], [5.7, 1.11, 16.87], [1.35, 5.61, 16.94], [5.45, 4.3, 18.28], [1.35, 2.32, 18.36], [8.27, 2.14, 18.37], [2.6, 6.7, 18.5], [4.64, 0.0, 18.6], [-1.55, 4.38, 18.6], [3.58, 2.05, 18.69], [-2.08, 6.61, 18.82], [4.83, 6.43, 18.83], [0.74, 4.45, 18.92], [4.87, 3.14, 20.2], [0.52, 7.63, 20.28], [0.99, 1.3, 20.31], [5.74, 0.95, 20.18], [7.88, 1.38, 20.56], [1.78, 5.72, 20.46], [5.27, 7.88, 20.57], [7.12, 3.59, 20.73], [3.97, 5.2, 20.53], [-1.7, 7.86, 20.63], [0.85, 4.49, 22.17], [4.56, 0.06, 21.99], [3.75, 2.29, 21.89], [-2.17, 6.25, 22.33], [1.62, 2.26, 22.35], [4.71, 6.51, 22.32], [2.51, 6.85, 22.36], [-0.54, 2.05, 22.58], [-1.27, 4.17, 22.71], [2.27, 0.12, 22.57], [2.03, 5.4, 24.04], [5.25, 7.7, 24.44], [6.15, 1.2, 22.86], [4.45, 4.76, 23.41], [4.73, 2.76, 23.83], [-1.71, 7.57, 23.98], [6.83, 2.99, 24.8], [2.2, 3.21, 24.48], [0.46, 6.93, 24.59], [7.79, 1.08, 24.29], [2.53, 3.79, 38.96], [3.55, 2.51, 37.94], [3.92, 4.29, 37.08], [2.42, 2.12, 36.43], [1.01, 3.26, 35.62], [4.8, 2.96, 34.76], [2.23, 3.69, 34.16], [3.58, 2.53, 33.3], [3.91, 4.29, 32.46], [2.36, 2.1, 31.85], [1.01, 3.27, 31.0], [4.78, 2.95, 30.17], [2.19, 3.69, 29.51], [3.58, 2.52, 28.7], [3.96, 4.33, 28.01], [2.38, 2.1, 27.2], [1.08, 3.19, 26.19], [4.49, 2.93, 25.96], [6.65, 5.25, 38.96], [7.67, 3.97, 37.94], [-1.23, 5.75, 37.08], [6.54, 3.58, 36.43], [5.14, 4.72, 35.62], [-0.36, 4.42, 34.76], [6.35, 5.15, 34.16], [7.71, 3.99, 33.3], [-1.25, 5.75, 32.46], [6.49, 3.56, 31.85], [5.12, 4.72, 31.0], [-0.35, 4.41, 30.17], [6.35, 5.15, 29.56], [7.73, 4.01, 28.71], [-1.12, 5.73, 27.95], [6.44, 3.67, 27.31], [5.0, 4.77, 26.49], [-0.1, 4.5, 25.21], [3.56, 0.88, 38.96], [1.49, 8.34, 37.94], [4.95, 1.37, 37.08], [0.36, 7.95, 36.43], [2.04, 0.35, 35.62], [5.83, 0.04, 34.76], [3.26, 0.78, 34.16], [1.52, 8.37, 33.3], [4.94, 1.37, 32.46], [0.3, 7.94, 31.85], [2.02, 0.35, 31.0], [5.83, 0.05, 30.17], [3.23, 0.76, 29.53], [1.54, 8.36, 28.71], [5.01, 1.36, 27.94], [0.33, 7.91, 27.27], [2.0, 0.31, 26.53], [5.9, 0.2, 25.46], [7.68, 2.34, 38.96], [8.7, 1.05, 37.94], [-0.2, 2.83, 37.08], [7.58, 0.66, 36.43], [6.17, 1.8, 35.62], [0.68, 1.5, 34.76], [7.38, 2.24, 34.16], [8.74, 1.07, 33.3], [-0.22, 2.83, 32.46], [7.52, 0.65, 31.85], [6.16, 1.81, 31.0], [0.65, 1.51, 30.17], [7.36, 2.24, 29.52], [8.74, 1.12, 28.65], [-0.18, 2.89, 27.78], [7.64, 0.75, 27.05], [6.11, 1.96, 26.45], [0.66, 1.36, 25.46], [1.5, 6.71, 38.96], [2.52, 5.43, 37.94], [2.89, 7.2, 37.08], [1.39, 5.04, 36.43], [-0.02, 6.18, 35.62], [3.77, 5.88, 34.76], [1.2, 6.61, 34.16], [2.55, 5.45, 33.3], [2.87, 7.21, 32.46], [1.33, 5.02, 31.85], [-0.03, 6.18, 31.0], [3.73, 5.89, 30.17], [1.17, 6.6, 29.52], [2.54, 5.47, 28.66], [2.94, 7.27, 27.85], [1.46, 5.01, 27.04], [-0.03, 6.17, 26.36], [3.61, 5.9, 25.65], [5.62, 8.17, 38.96], [6.64, 6.89, 37.94], [-2.27, 8.66, 37.08], [5.51, 6.5, 36.43], [4.1, 7.64, 35.62], [-1.39, 7.34, 34.76], [5.32, 8.07, 34.16], [6.68, 6.91, 33.3], [-2.28, 8.67, 32.46], [5.46, 6.48, 31.85], [4.1, 7.64, 31.0], [-1.4, 7.33, 30.17], [5.29, 8.09, 29.51], [6.68, 6.9, 28.7], [-2.27, 8.69, 27.96], [5.46, 6.52, 27.21], [4.11, 7.67, 26.3], [-1.64, 7.19, 26.04]], "relaxed_positions_A": [[0.88, 4.3, 7.12], [4.34, 0.21, 7.32], [3.85, 2.33, 7.18], [6.72, 5.98, 7.35], [1.56, 2.26, 7.49], [4.66, 6.6, 7.51], [2.48, 7.08, 7.4], [-0.64, 2.02, 7.69], [-1.24, 4.23, 7.65], [2.29, 0.02, 7.72], [1.75, 5.41, 8.81], [5.31, 7.93, 9.03], [5.32, 0.85, 9.1], [4.09, 5.29, 9.09], [4.47, 3.04, 9.19], [-1.75, 7.35, 9.1], [6.68, 3.42, 9.32], [2.13, 3.16, 9.39], [-0.47, 5.47, 9.34], [7.56, 1.28, 9.42], [-0.74, 8.64, 10.74], [4.43, 6.73, 10.86], [2.1, 6.54, 10.82], [-0.47, 2.34, 10.99], [-1.54, 4.38, 11.08], [4.63, 0.0, 11.09], [6.66, 6.42, 11.14], [4.1, 2.22, 11.31], [1.75, 2.04, 11.3], [6.93, 0.08, 11.39], [-1.35, 7.52, 12.68], [6.68, 3.27, 12.75], [4.1, 5.64, 12.76], [-0.49, 5.32, 12.84], [1.74, 5.74, 12.91], [7.93, 1.37, 12.91], [2.08, 3.5, 12.98], [0.86, 7.94, 13.07], [0.86, 0.82, 13.08], [4.45, 3.42, 13.15], [3.95, 8.74, 14.49], [7.54, 4.51, 14.57], [-2.35, 6.8, 14.58], [3.83, 1.87, 14.71], [4.64, 6.56, 14.81], [1.55, 2.19, 14.81], [-0.74, 2.5, 14.9], [2.35, 6.32, 15.03], [1.74, 8.61, 15.05], [5.33, 4.38, 15.13], [7.93, 0.96, 16.46], [2.24, 3.55, 16.54], [-0.86, 5.19, 16.55], [1.01, 0.88, 16.63], [-1.74, 7.38, 16.7], [4.45, 3.01, 16.7], [0.49, 7.81, 16.77], [5.18, 7.49, 16.86], [5.7, 1.11, 16.87], [1.35, 5.61, 16.94], [5.45, 4.3, 18.28], [1.35, 2.32, 18.36], [8.27, 2.14, 18.37], [2.6, 6.7, 18.5], [4.64, 0.0, 18.6], [-1.55, 4.38, 18.6], [3.58, 2.05, 18.69], [-2.08, 6.61, 18.82], [4.83, 6.43, 18.83], [0.74, 4.45, 18.92], [4.88, 3.14, 20.25], [0.55, 7.62, 20.34], [0.99, 1.35, 20.37], [5.73, 0.94, 20.27], [7.91, 1.38, 20.56], [1.75, 5.71, 20.51], [5.26, 7.85, 20.65], [7.13, 3.58, 20.69], [3.96, 5.21, 20.62], [-1.67, 7.89, 20.64], [0.8, 4.55, 22.28], [4.56, 0.07, 22.07], [3.73, 2.37, 21.97], [-2.04, 6.38, 22.27], [1.57, 2.34, 22.43], [4.77, 6.44, 22.36], [2.55, 6.83, 22.5], [-0.61, 2.04, 22.63], [-1.54, 4.17, 22.74], [2.3, 0.19, 22.66], [1.8, 5.49, 24.15], [5.25, 7.65, 24.52], [6.1, 1.29, 23.0], [5.53, 4.54, 23.14], [4.72, 2.78, 23.92], [-1.71, 7.59, 24.03], [6.84, 2.89, 25.07], [2.23, 3.31, 24.59], [0.4, 7.05, 24.77], [7.81, 1.06, 24.37], [2.47, 3.73, 39.06], [3.49, 2.45, 38.04], [3.86, 4.23, 37.18], [2.36, 2.06, 36.53], [0.95, 3.2, 35.72], [4.74, 2.9, 34.86], [2.17, 3.63, 34.26], [3.52, 2.47, 33.4], [3.85, 4.23, 32.56], [2.3, 2.04, 31.95], [0.95, 3.21, 31.1], [4.73, 2.9, 30.27], [2.15, 3.66, 29.61], [3.51, 2.47, 28.8], [3.91, 4.28, 28.08], [2.32, 2.09, 27.28], [1.04, 3.21, 26.29], [4.48, 2.84, 26.09], [6.6, 5.19, 39.06], [7.62, 3.91, 38.04], [-1.29, 5.69, 37.18], [6.49, 3.52, 36.53], [5.08, 4.66, 35.72], [-0.41, 4.36, 34.86], [6.3, 5.09, 34.26], [7.65, 3.93, 33.4], [-1.31, 5.69, 32.56], [6.43, 3.5, 31.95], [5.06, 4.66, 31.1], [-0.39, 4.36, 30.26], [6.3, 5.1, 29.67], [7.67, 3.94, 28.81], [-1.23, 5.66, 28.04], [6.35, 3.56, 27.48], [4.99, 4.67, 26.58], [-0.18, 4.52, 25.31], [3.5, 0.82, 39.06], [1.43, 8.28, 38.04], [4.9, 1.31, 37.18], [0.3, 7.89, 36.53], [1.98, 0.29, 35.72], [5.77, -0.02, 34.86], [3.2, 0.72, 34.26], [1.46, 8.31, 33.4], [4.88, 1.31, 32.56], [0.24, 7.88, 31.95], [1.97, 0.29, 31.1], [5.78, -0.01, 30.26], [3.19, 0.72, 29.66], [1.47, 8.3, 28.81], [4.92, 1.28, 28.05], [0.21, 7.89, 27.42], [1.93, 0.29, 26.62], [5.87, 0.13, 25.56], [7.63, 2.28, 39.06], [8.65, 0.99, 38.04], [-0.26, 2.77, 37.18], [7.52, 0.6, 36.53], [6.11, 1.74, 35.72], [0.62, 1.44, 34.86], [7.33, 2.18, 34.26], [8.68, 1.01, 33.4], [-0.28, 2.77, 32.56], [7.46, 0.59, 31.95], [6.1, 1.75, 31.1], [0.61, 1.46, 30.26], [7.32, 2.18, 29.63], [8.69, 1.06, 28.76], [-0.24, 2.84, 27.86], [7.57, 0.65, 27.21], [6.08, 1.85, 26.59], [0.7, 1.37, 25.5], [1.44, 6.65, 39.06], [2.46, 5.37, 38.04], [2.83, 7.14, 37.18], [1.33, 4.98, 36.53], [-0.08, 6.12, 35.72], [3.71, 5.82, 34.86], [1.14, 6.55, 34.26], [2.49, 5.39, 33.4], [2.82, 7.15, 32.56], [1.27, 4.96, 31.95], [-0.08, 6.12, 31.1], [3.69, 5.83, 30.25], [1.13, 6.54, 29.62], [2.48, 5.42, 28.74], [2.86, 7.21, 27.91], [1.38, 5.01, 27.16], [-0.11, 6.17, 26.49], [3.7, 5.79, 25.57], [5.56, 8.11, 39.06], [6.58, 6.83, 38.04], [-2.32, 8.6, 37.18], [5.46, 6.44, 36.53], [4.05, 7.58, 35.72], [-1.44, 7.28, 34.86], [5.26, 8.01, 34.26], [6.62, 6.85, 33.4], [-2.34, 8.61, 32.56], [5.4, 6.42, 31.95], [4.04, 7.58, 31.1], [-1.46, 7.27, 30.27], [5.25, 8.03, 29.62], [6.61, 6.84, 28.79], [-2.29, 8.64, 28.08], [5.4, 6.45, 27.29], [4.09, 7.59, 26.35], [-1.72, 7.19, 26.15]], "largest_force_eV_per_A": 0.057}, "notes_on_the_results": {"warnings": ["The joined cell has rearranged, moving an atom of O in Gd₂O₃ by 1.9 Å, and another search could end elsewhere."]}, "run_times": ["structure search with the learned potential PET-MAD and D3 (208 atoms): 934 s on 16 vCPUs (AMD EPYC).", "r²SCAN+rVV10 potentials and edges of a bulk crystal in our DFT code (40 atoms): 15 s on 16 vCPUs (AMD EPYC).", "HSE06 band edges of a bulk crystal in our DFT code (40 atoms): 206 s on 60 vCPUs (AMD EPYC).", "r²SCAN+rVV10 relaxation of a slab in our DFT code, 6 runs (100 to 208 atoms): 214 to 4,907 s each on 16 vCPUs (AMD EPYC, Intel Xeon).", "r²SCAN+rVV10 single point of a slab in our DFT code, 2 runs (208 atoms): 1,058 to 1,673 s each on 60 vCPUs (Intel Xeon).", "r²SCAN+rVV10 single point of a slab in our DFT code, 2 runs (100 atoms): 333 to 513 s each on 16 vCPUs (AMD EPYC, Intel Xeon).", "r²SCAN+rVV10 relaxation of a slab in our DFT code (108 atoms): 345 s on 16 vCPUs (Intel Xeon).", "r²SCAN+rVV10 single point of a slab in our DFT code (108 atoms): 263 s on 16 vCPUs (Intel Xeon)."]}